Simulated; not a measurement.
{"formula": "CsAs2Te", "space_group": "P2_1/m", "property": "orbital make-up of the electronic states", "method": {"name": "r²SCAN+rVV10, with Löwdin's projections of the states", "program": "our DFT code", "known_error": "In our tests on 61 crystals, our DFT code and VASP agreed within 0.05 eV on a centre and 1 point on a share nine times in ten, but another choice of orbitals often changes a share by 10 to 60% of itself, and typically moves a centre by 0.1 eV, or by 0.3 for an early metal's d and 0.7 for a metal's p."}, "notes": ["Our DFT code projects the states on free atoms' orbitals, made orthogonal by Löwdin's method, and our own script averages over energy, so counts and shares are approximate.", "A shell's centre is the mean energy of the middle 80% of its filled states, over all its element's atoms, and its marks are the means around their 10% and 90% points. Its count includes its share of the bonds, so a formally empty shell has one too.", "Energies are from the valence-band top, and states are counted down to −17 eV. A shell may have gaps between its marks, so its centre is a mean and needn't be a level. Weight in a distant band can pull a mark far out, and the centre too.", "The shares of the highest filled and the lowest empty state are means over any states that are degenerate with them. Those within 0.3 eV can differ, since a flatter band nearby can outweigh that state.", "The rest of the states lies in shells that aren't named, such as most elements' outer s, or in no orbital, as between the atoms. Most metals' empty p shells aren't projected on, so their neighbours' counts and shares take in part of that weight.", "The empty d shell of Cs isn't projected on, so the other atoms' shares take in part of that weight.", "These states are calculated without spin–orbit coupling, which would split Cs 5p and Te 5p.", "The remaining notes are on the crystal's structure and ground state.", "The gap in r²SCAN+rVV10 is typically 20 to 30% too narrow, by our tests."], "values": {"filled_shells": {"Cs 5p": {"electrons_per_atom": 6.0, "centre_eV": -8.37, "lower_mark_eV": -8.8, "upper_mark_eV": -8.1}, "As 4s": {"electrons_per_atom": 1.7, "centre_eV": -10.49, "lower_mark_eV": -13.7, "upper_mark_eV": -4.5}, "As 4p": {"electrons_per_atom": 3.3, "centre_eV": -3.23, "lower_mark_eV": -8.9, "upper_mark_eV": -0.9}, "Te 5s": {"electrons_per_atom": 1.8, "centre_eV": -9.78, "lower_mark_eV": -11.6, "upper_mark_eV": -7.0}, "Te 5p": {"electrons_per_atom": 4.7, "centre_eV": -1.09, "lower_mark_eV": -3.8, "upper_mark_eV": -0.2}}, "shares_within_0.3_eV_of_the_valence_band_top_percent": {"Te 5p": 71, "As 4p": 22, "As 4s": 2, "the rest": 4}, "shares_within_0.3_eV_of_the_conduction_band_bottom_percent": {"As 4p": 46, "Te 5p": 28, "As 4s": 10, "Te 5s": 2, "the rest": 13}, "shares_of_the_highest_filled_state_percent": {"Te 5p": 74, "As 4p": 20, "As 4s": 1, "the rest": 4}, "shares_of_the_lowest_empty_state_percent": {"As 4p": 47, "Te 5p": 25, "As 4s": 13, "Te 5s": 2, "the rest": 14}}, "structure": {"cell": {"a": 7.663, "b": 7.133, "c": 10.55, "beta": 91.6}, "sites": [["Cs", "2e", 0.0236, 0.25, 0.386], ["Cs", "2e", 0.2012, 0.25, 0.008], ["As", "2e", 0.49, 0.25, 0.2897], ["As", "2e", 0.5016, 0.25, 0.7286], ["As", "4f", 0.3889, 0.0072, 0.5808], ["Te", "2e", 0.6937, 0.25, 0.1007], ["Te", "2e", 0.8382, 0.25, 0.7334]], "relaxed_in": "r²SCAN+rVV10", "starting_structure": "a guess, made by putting other elements into another crystal's structure, and relaxing or resizing it with learned potentials"}, "ground_state": {"method": "r²SCAN+rVV10", "program": "our DFT code", "energy_above_hull_meV_per_atom": 0, "magnetic_order": "none"}, "notes_on_the_results": {"notes": ["The highest energy at which Cs 5p holds most of the states is −7.95 eV, with no empty range between that and the next filled states."]}, "run_times": {"this_property": ["Our DFT code, r²SCAN+rVV10 single point with density of states (16 atoms, 48 k-points, 384-point k-mesh for the density of states): 76 s on 16 vCPUs (Intel Xeon)."]}}